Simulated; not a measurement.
{"formula": "Fr2ThF6", "space_group": "P-62m", "property": "relaxed structure and formation energy", "method": {"name": "r²SCAN", "program": "our DFT code", "known_error": "On oxides and halides in our tests, it missed measured formation enthalpies by 0.07 eV per atom and volumes by 1% on average."}, "notes": ["A learned potential took the relaxation's first steps, and DFT finished it. No distortion of lower symmetry was looked for, except any that an order of spins or orbitals brings, so the crystal may be unstable against one.", "The values with spin–orbit coupling rest on a further run, with no atom moved. All the others leave it out. In our tests on ThN and ThTe, the coupling raised the formation energy by 0.01 eV per atom in our DFT code, but by 0.06 and 0.03 in VASP.", "The hull is built from a list of measured and predicted phases of these elements, in the same method. Most of those were relaxed by a learned potential and then loosely by DFT, which in a few left the potential's cell as it was.", "A label such as F1 counts that element's sites, in the structure's order.", "The formation energy is relative to bcc Fr (a calculated form, as the solid has never been made), fcc Th and F₂ molecules.", "Nearly all the compounds of Fr from which the hull is built are copies of like elements' compounds, so a missing competing phase is likelier than usual.", "The gap of a halide in r²SCAN is typically 25 to 35% too narrow, by our tests."], "structure": {"cell": {"a": 7.355, "c": 3.897}, "sites": [["Fr", "2c", "1/3", "2/3", 0], ["Th", "1b", 0, 0, 0.5], ["F", "3f", 0.205, 0, 0], ["F", "3g", 0.6898, 0, 0.5]], "relaxed_in": "r²SCAN", "before_relaxation": {"source": "a guess, made by putting other elements into another crystal's structure, with its cell estimated from like compounds, by learned potentials and a fit to DFT's volumes", "space_group": "P-62m", "cell": {"a": 7.328, "c": 3.92}, "sites": [["Fr", "2c", "1/3", "2/3", 0], ["Th", "1b", 0, 0, 0.5], ["F", "3f", 0.2095, 0, 0], ["F", "3g", 0.6822, 0, 0.5]]}}, "values": {"formation_energy_eV_per_atom": -3.816, "energy_above_hull_meV_per_atom": 0, "band_gap_eV": 6.74, "gap_is_direct": false, "least_direct_gap_eV": 6.87, "density_g_per_cm3": 7.21, "volume_Å3_per_atom": 20.28, "magnetic_order": "none", "formation_energy_with_spin_orbit_eV_per_atom": -3.817, "band_gap_with_spin_orbit_eV": 6.65, "least_direct_gap_with_spin_orbit_eV": 6.69, "dimensions_of_bonding": 3, "is_polar": false, "nearest_neighbours_Å": {"Th–F": 2.28, "Fr–F": 3.04}, "neighbours": {"Fr": "9 F (3 at 3.04 and 6 at 3.20 Å)", "Th": "9 F (3 at 2.28 and 6 at 2.46 Å)", "F1": "2 Th at 2.46 Å (105° apart) and 2 Fr at 3.04 Å", "F2": "1 Th at 2.28 Å and 4 Fr at 3.20 Å"}, "shortest_distances_of_other_pairs_Å": {"Fr–Fr": 3.9, "Th–Th": 3.9}, "lowest_mixture_of_other_formulas": [{"formula": "Fr3ThF7", "space_group": "Cm", "share_of_atoms": 0.611, "formation_energy_eV_per_atom": -3.62, "structure_is_by_analogy": true}, {"formula": "FrThF5", "space_group": "C2/c", "share_of_atoms": 0.389, "formation_energy_eV_per_atom": -4.047, "structure_is_by_analogy": true}], "energy_above_that_mixture_meV_per_atom": -30}, "notes_on_the_results": {"notes": ["Through its 9 F, Th shares faces with 2 Th. That count leaves out Fr.", "Another structure of this formula, one built by analogy with a form of Cs₂ThF₆, in space group Immm, lies 15 meV per atom above the crystal.", "The relaxed crystal is itself among the listed phases, one built by analogy with a form of Rb₂ThF₆.", "Francium and thorium have no stable isotopes, so this crystal is radioactive.", "No moments survive from a start with parallel spins.", "The band gap is indirect, from a point near k = (0.26, 0.22, 0.49) to Γ. The least direct gap lies at Γ. Here k is in the reciprocal axes of the conventional cell."]}, "run_times": {"relaxation_and_ground_state": ["The learned potential PET-MAD, first guess at the structure, which DFT may not use (9 atoms): 9 s on 4 vCPUs (Intel Xeon).", "Our DFT code, r²SCAN single point, 3 runs (9 atoms): from 4 s (45 k-points) to 16 s (54 k-points, spin-polarised) on 4 vCPUs (AMD EPYC), summing to 29 s.", "Our DFT code, r²SCAN relaxation (9 atoms, 54 k-points, 6 steps): 20 s on 4 vCPUs (AMD EPYC).", "Our DFT code, r²SCAN single point with band energies, 3 runs (9 atoms, 54 k-points): from 8 s (bands at 21 k-points) to 14 s (bands at 55 k-points) on 4 vCPUs (AMD EPYC), summing to 32 s.", "Our DFT code, r²SCAN+SOC single point with band energies (9 atoms, 45 k-points, bands at 8 k-points): 31 s on 4 vCPUs (AMD EPYC).", "Together these used 8.1 vCPU-minutes."]}}